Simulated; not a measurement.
{"step": "AlH3(N(CH3)3)* → AlH2(N(CH3)3)* + H*", "face": "IrAl(110)", "method": "r²SCAN+rVV10 single points in two plane-wave PAW programs, our DFT code and VASP 6.6.1 (at 600 eV, mostly on its GW or hard potentials, with real-space projectors and from a rough start in RPBE), on a saddle and the minima on its two sides, as rev-vdW-DF2 made them from a learned potential's path. They share the slab of 64 atoms, the k-mesh and the smearing. Both values are without spin, so that they can be compared. rev-vdW-DF2 found no moment at the saddle, though r²SCAN may have a lower, magnetic state. The minima needn't be the lowest states of the reactants and products, and a star marks what is adsorbed. This tests the programs, and says nothing of the functional's own error.", "bonded": {"before": "Al to 2 Al and 2 Ir; H to 1 Ir (×2)", "top": "Al to 2 Al and 2 Ir; H to 1 Ir (×2)", "after": "Al to 2 Al and 2 Ir; H to 1 Ir; H to 2 Ir"}, "top_above_the_minimum_before_it_eV": {"our DFT code": 0.179, "VASP": 0.18, "difference": "0.001 eV, 0.6% of their mean size"}, "top_above_the_minimum_after_it_eV": {"our DFT code": 0.012, "VASP": 0.012, "difference": "0.000 eV, of values near zero"}, "run_times": ["r²SCAN+rVV10 single point on a slab in our DFT code, with a search for lower electronic states, 3 runs (81 atoms): 88 to 105 s each on 16 vCPUs (AMD EPYC)."]}